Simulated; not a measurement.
{"material": "R3c Ag₃AsSe₃(11-20) on P4₂/mnm TiO₂(110)", "family": "junctions of semiconductors and insulators", "design": {"substrate": "TiO2", "film": "Ag3AsSe3", "fit": 1}, "method": "One abrupt interface between two stoichiometric slabs in vacuum, at 0 K, with the film strained to the substrate. Indices are on the axes of each space group's standard setting. Each crystal was relaxed beforehand in r²SCAN+rVV10 in VASP. The learned potential PET-MAD ranked its faces and endings, and with D3 chose the arrangement, and but for magnetic metals and some other magnets set the film's thinning and inner displacements and each slab's far face, which DFT holds as they are. r²SCAN+rVV10 in our DFT code (PAW, 480 eV, dipole correction) relaxed up to 6 Å on each side of the interface, and the same atoms of each slab alone, for up to three pairs of endings. The values are those of the pair with the highest work of separation less the cost of its two cuts, which is the potential's less what the bare slabs gain in DFT. Band edges are those of the unstrained bulk crystals in HSE06, plus any spin–orbit shift from r²SCAN in VASP, lined up by the atoms' potentials in each slab's middle, and followed to the interface along any field there.", "check_against_measurements": {"summary": "The valence offsets were compared with published measurements on 103 pairs, whatever face was measured, and the conduction offsets on 40, many of them derived from measured gaps. They were 0.91 and 0.93 eV off (root mean square). Half of the valence offsets were within 0.38 eV, but 19 missed by over 1 eV, and the worst by 3.9 eV. Sorted afterwards, those with a face that is said to be made neutral by a partly filled plane, or with a warning of a field, did no better than predicting no change, and those with a gap of over 6 eV were about 1.2 eV off. The work and the dipole are unchecked. About a fifth of the library was added after this comparison: most of its magnets, ordered alloys and semimetals, every crystal of over 24 atoms, and those with Pr, Nd or a noble gas.", "properties": {"valence offset": {"bar": "missed, with a mean error in a change of 0.92 eV, against a bar of 0.35 and 1.76 for predicting no change", "least_change_taken_as_resolved": "0.95 eV"}, "conduction offset": {"bar": "missed, with a mean error in a change of 0.70 eV, against a bar of 0.35 and 1.42 for predicting no change", "least_change_taken_as_resolved": "0.95 eV"}}}, "warnings": ["Nothing tests how far the two crystals would react in time, or whether this interface could be grown. Other faces, endings or oxygen contents can give very different values."], "caution": "Some of these results are doubtful; see the notes after them.", "substrate": {"formula": "TiO2", "space_group": "P4_2/mnm", "lattice_lengths_A": [4.587, 4.587, 2.957], "face": "(110)", "cells_in_the_ending": 1, "outer_planes_before_relaxing": "O, Ti₂O₂ at 1.3 Å, O at 2.5 Å", "on_the_relaxed_bare_face": "each element's outermost atom lies at a depth of 0.0 Å for O and 1.1 Å for Ti", "hse06_gap_eV": 3.37, "r2scan_rvv10_gap_without_spin_orbit_coupling_eV": 2.21, "spin_orbit_coupling_included": false, "bare_ionisation_energy_eV": 8.07, "bare_electron_affinity_eV": 4.69}, "film": {"formula": "Ag3AsSe3", "space_group": "R3c", "lattice_lengths_A": [11.353, 11.353, 8.671], "face": "(11-20)", "cells_in_the_ending": 1, "outer_planes_before_relaxing": "Ag, AgSe₂ at 0.6 Å, Ag at 1.3 Å, As₂Se at 2.4 Å", "on_the_relaxed_bare_face": "each element's outermost atom lies at a depth of 0.0 Å for Se, 0.7 Å for Ag and 1.9 Å for As", "note": "The lattice lengths are the unstrained crystal's, and the bare levels the strained film's.", "hse06_gap_eV": 1.35, "r2scan_rvv10_gap_without_spin_orbit_coupling_eV": 0.9, "spin_orbit_coupling_included": true, "bare_ionisation_energy_eV": 5.15, "bare_electron_affinity_eV": 3.8}, "fit": "1 cell of Ag₃AsSe₃(11-20) on 3 of TiO₂(110), with [1-10-1] along [1-11], in 57.6 Å² and 164 atoms; the film is strained by +1.8% and −0.5% in the plane and −0.6% along its normal", "values": {"valence_offset_eV": 2.77, "conduction_offset_eV": 0.74, "work_of_separation_J_per_m2": 0.41, "shortest_distance_across_A": 2.35, "interface_dipole_eV": -0.15, "alignment": "staggered (type II), with the lower conduction edge in TiO₂ and the higher valence edge in Ag₃AsSe₃"}, "standard_errors": {"valence_offset_eV": 0.2, "conduction_offset_eV": 0.2, "interface_dipole_eV": 0.2}, "definitions": {"valence_offset_eV": "The film's valence edge less the substrate's.", "conduction_offset_eV": "The film's conduction edge less the substrate's.", "work_of_separation_J_per_m2": "The energy to part the interface into two relaxed slabs, with the film still strained.", "shortest_distance_across_A": "The shortest distance between an atom of the substrate and one of the film.", "interface_dipole_eV": "How far joining raises the film's levels against the substrate's, from where a common vacuum level puts them.", "standard_errors": "Rough allowances for tied endings, a field in a slab, charge in r²SCAN's bands or a semimetal's gap on the k-mesh. They aren't statistical, and leave out the method's own error."}, "search": ["the learned potential PET-MAD, with D3's dispersion, relaxed 32 placings, and has a work of separation of 0.51 J/m² for this one", "TiO₂ ends, before relaxing and in one cell of its face, in O, Ti₂O₂ at 1.3 Å, O at 2.5 Å", "Ag₃AsSe₃ ends, before relaxing and in one cell of its face, in Ag, AgSe₂ at 0.6 Å, Ag at 1.3 Å, As₂Se at 2.4 Å"], "other_endings": [], "bonding": "shortest distance across 2.35 Å (Ag–O, the film's atom first); contacts within 1.17 times their covalent radii and 0.7 Å of both atoms' shortest: Ag–O 3.5 per nm² at 2.35–2.40 Å", "structure": {"cell_A": [[2.957, 6.488, 0.0], [-5.915, 6.488, 0.0], [0.0, 0.0, 56.0]], "symbols": "O Ti Ti O O O O Ti Ti O O O O Ti Ti O O O O Ti Ti O O O O Ti Ti O O O O Ti Ti O O O O Ti Ti O O O O Ti Ti O O O O Ti Ti O O O O Ti Ti O O O O Ti Ti O O O O Ti Ti O O O O Ti Ti O O O O Ti Ti O O O O Ti Ti O O O O Ti Ti O O O O Ti Ti O O O O Ti Ti O O O Ag Ag Se Se Ag Se As As Se Ag Se Se Ag Ag Ag Ag Se Se Ag Se As As Se Ag Se Se Ag Ag Ag Ag Se Se Ag Se As As Se Ag Se Se Ag Ag Ag Ag Se Se Ag Se As As Se Ag Se Se Ag Ag", "substrate_atoms": 108, "positions_from_the_learned_potential_A": [[-2.95, 6.48, 7.07], [-2.95, 9.73, 8.52], [-1.46, 6.49, 8.13], [-1.47, 8.51, 8.19], [-1.47, 10.95, 8.2], [-2.96, 6.49, 9.6], [-2.96, 9.73, 10.32], [-2.95, 6.49, 11.46], [-1.48, 9.73, 11.68], [-4.44, 5.19, 11.56], [-1.48, 7.79, 11.56], [-2.96, 9.73, 12.85], [-2.96, 6.49, 13.56], [-2.96, 9.73, 14.83], [-1.48, 6.49, 14.83], [-1.48, 8.46, 14.83], [-1.48, 11.0, 14.83], [-2.96, 6.49, 16.1], [-2.96, 9.73, 16.8], [-2.96, 6.49, 18.07], [-1.48, 9.73, 18.07], [-4.44, 5.22, 18.07], [-1.48, 7.76, 18.07], [-2.96, 9.73, 19.34], [-2.96, 6.49, 20.04], [-2.96, 9.81, 21.37], [-1.48, 6.58, 21.19], [-1.48, 8.45, 21.3], [-1.48, 11.03, 21.33], [-2.95, 6.51, 22.57], [-2.96, 9.7, 23.26], [-2.95, 6.47, 24.36], [-1.46, 9.71, 24.67], [-4.43, 5.24, 24.64], [-1.48, 7.7, 24.71], [-2.96, 9.69, 25.77], [-5.9, 6.48, 7.07], [0.0, 3.24, 8.52], [-4.42, 6.49, 8.13], [-4.43, 8.51, 8.19], [1.48, 4.46, 8.2], [0.0, 0.0, 9.6], [0.0, 3.24, 10.32], [-5.9, 6.49, 11.46], [1.48, 3.24, 11.68], [1.48, 5.19, 11.56], [-4.44, 7.79, 11.56], [0.0, 3.24, 12.85], [0.0, 0.0, 13.56], [0.0, 3.24, 14.83], [-4.44, 6.49, 14.83], [-4.44, 8.46, 14.83], [1.48, 4.51, 14.83], [0.0, 0.0, 16.1], [0.0, 3.24, 16.8], [0.0, 0.0, 18.07], [1.48, 3.24, 18.07], [1.48, 5.22, 18.07], [-4.44, 7.76, 18.07], [0.0, 3.24, 19.34], [0.0, 0.0, 20.04], [-0.01, 3.32, 21.38], [-4.45, 6.59, 21.22], [-4.44, 8.45, 21.3], [1.47, 4.55, 21.33], [-0.0, 0.03, 22.6], [-0.0, 3.2, 23.28], [-2.97, 12.94, 24.42], [-4.44, 9.69, 24.66], [1.46, 5.23, 24.61], [-4.44, 7.68, 24.73], [0.01, 3.26, 25.83], [0.01, 6.48, 7.07], [-2.95, 3.24, 8.52], [1.5, 6.49, 8.13], [-1.47, 2.03, 8.19], [-1.47, 4.46, 8.2], [0.0, 6.49, 9.6], [0.0, 9.73, 10.32], [0.01, 6.49, 11.46], [-1.48, 3.24, 11.68], [-1.48, 5.19, 11.56], [1.48, 7.79, 11.56], [-2.96, 3.24, 12.85], [0.0, 6.49, 13.56], [0.0, 9.73, 14.83], [1.48, 6.49, 14.83], [-1.48, 1.97, 14.83], [-1.48, 4.51, 14.83], [0.0, 6.49, 16.1], [0.0, 9.73, 16.8], [0.0, 6.49, 18.07], [-1.48, 3.24, 18.07], [-1.48, 5.22, 18.07], [1.48, 7.76, 18.07], [0.0, 9.73, 19.34], [0.0, 6.49, 20.04], [-2.96, 3.31, 21.38], [1.49, 6.58, 21.22], [-1.48, 1.96, 21.3], [-1.48, 4.54, 21.33], [-0.01, 6.51, 22.57], [0.01, 9.69, 23.27], [0.01, 6.48, 24.36], [-1.49, 3.23, 24.72], [-1.47, 5.26, 24.68], [1.47, 7.69, 24.74], [-2.96, 3.31, 25.77], [-4.28, 6.25, 48.24], [-0.84, 1.05, 47.92], [-1.88, 5.12, 48.4], [-4.79, 8.7, 48.93], [-2.54, 3.08, 46.93], [-2.42, 10.56, 47.01], [-1.88, 6.72, 46.64], [1.1, 3.58, 46.95], [0.48, 7.13, 46.08], [-5.36, 6.21, 45.5], [-2.18, 5.15, 44.81], [-4.75, 8.67, 44.92], [-1.72, 9.85, 44.61], [-1.26, 2.42, 44.05], [0.1, 5.43, 43.49], [-2.78, 6.78, 42.98], [-3.32, 12.03, 42.93], [-0.57, 8.56, 42.72], [-3.92, 9.65, 42.17], [-1.01, 4.23, 41.19], [-0.43, 0.55, 41.01], [-3.38, 3.79, 41.0], [-3.97, 7.48, 40.82], [-0.96, 6.41, 39.84], [2.39, 5.32, 39.29], [-0.36, 8.79, 39.08], [0.19, 3.53, 39.03], [-2.86, 8.67, 38.51], [-4.34, 5.43, 37.85], [1.66, 6.78, 37.34], [-1.84, 5.54, 37.28], [0.91, 2.08, 37.07], [-2.44, 3.16, 36.52], [-2.49, 10.72, 35.54], [-1.91, 7.04, 35.36], [1.05, 3.79, 35.35], [0.47, 7.48, 35.18], [-5.39, 6.41, 34.2], [-2.05, 5.32, 33.65], [-4.8, 8.79, 33.44], [-1.29, 10.02, 33.38], [-1.38, 2.18, 32.87], [0.13, 5.43, 32.18], [-3.14, 6.63, 31.74], [-3.28, 11.92, 31.52], [-0.68, 8.37, 31.6], [-3.81, 9.52, 30.77], [-0.89, 3.69, 30.09], [2.54, 6.9, 29.53], [-0.36, 9.84, 29.7], [-3.92, 7.34, 29.39], [-1.1, 6.14, 29.5], [-3.36, 12.01, 27.62], [-0.47, 8.13, 28.09], [0.35, 4.21, 27.9], [-2.81, 9.48, 28.08]], "relaxed_positions_A": [[-2.95, 6.48, 7.07], [-2.95, 9.73, 8.52], [-1.46, 6.49, 8.13], [-1.47, 8.51, 8.19], [-1.47, 10.95, 8.2], [-2.96, 6.49, 9.6], [-2.96, 9.73, 10.32], [-2.95, 6.49, 11.46], [-1.48, 9.73, 11.68], [-4.44, 5.19, 11.56], [-1.48, 7.79, 11.56], [-2.96, 9.73, 12.85], [-2.96, 6.49, 13.56], [-2.96, 9.73, 14.83], [-1.48, 6.49, 14.83], [-1.48, 8.46, 14.83], [-1.48, 11.0, 14.83], [-2.96, 6.49, 16.1], [-2.96, 9.73, 16.8], [-2.96, 6.49, 18.07], [-1.48, 9.73, 18.07], [-4.44, 5.22, 18.07], [-1.48, 7.76, 18.07], [-2.96, 9.73, 19.34], [-2.96, 6.49, 20.04], [-2.96, 9.77, 21.39], [-1.48, 6.53, 21.21], [-1.48, 8.44, 21.3], [-1.48, 11.03, 21.32], [-2.95, 6.5, 22.59], [-2.96, 9.71, 23.26], [-2.96, 6.48, 24.39], [-1.46, 9.72, 24.68], [-4.43, 5.25, 24.65], [-1.48, 7.71, 24.7], [-2.96, 9.7, 25.77], [-5.9, 6.48, 7.07], [0.0, 3.24, 8.52], [-4.42, 6.49, 8.13], [-4.43, 8.51, 8.19], [1.48, 4.46, 8.2], [0.0, 0.0, 9.6], [0.0, 3.24, 10.32], [-5.9, 6.49, 11.46], [1.48, 3.24, 11.68], [1.48, 5.19, 11.56], [-4.44, 7.79, 11.56], [0.0, 3.24, 12.85], [0.0, 0.0, 13.56], [0.0, 3.24, 14.83], [-4.44, 6.49, 14.83], [-4.44, 8.46, 14.83], [1.48, 4.51, 14.83], [0.0, 0.0, 16.1], [0.0, 3.24, 16.8], [0.0, 0.0, 18.07], [1.48, 3.24, 18.07], [1.48, 5.22, 18.07], [-4.44, 7.76, 18.07], [0.0, 3.24, 19.34], [0.0, 0.0, 20.04], [-0.0, 3.28, 21.4], [-4.45, 6.54, 21.25], [-4.44, 8.44, 21.31], [1.47, 4.54, 21.32], [-0.0, 0.02, 22.61], [-0.01, 3.21, 23.28], [-2.97, 12.94, 24.46], [-4.44, 9.7, 24.68], [1.46, 5.24, 24.62], [-4.43, 7.69, 24.73], [0.02, 3.26, 25.83], [0.01, 6.48, 7.07], [-2.95, 3.24, 8.52], [1.5, 6.49, 8.13], [-1.47, 2.03, 8.19], [-1.47, 4.46, 8.2], [0.0, 6.49, 9.6], [0.0, 9.73, 10.32], [0.01, 6.49, 11.46], [-1.48, 3.24, 11.68], [-1.48, 5.19, 11.56], [1.48, 7.79, 11.56], [-2.96, 3.24, 12.85], [0.0, 6.49, 13.56], [0.0, 9.73, 14.83], [1.48, 6.49, 14.83], [-1.48, 1.97, 14.83], [-1.48, 4.51, 14.83], [0.0, 6.49, 16.1], [0.0, 9.73, 16.8], [0.0, 6.49, 18.07], [-1.48, 3.24, 18.07], [-1.48, 5.22, 18.07], [1.48, 7.76, 18.07], [0.0, 9.73, 19.34], [0.0, 6.49, 20.04], [-2.96, 3.28, 21.39], [1.49, 6.54, 21.25], [-1.48, 1.95, 21.3], [-1.48, 4.54, 21.32], [-0.01, 6.51, 22.59], [0.01, 9.7, 23.27], [0.0, 6.49, 24.39], [-1.48, 3.24, 24.74], [-1.47, 5.27, 24.71], [1.47, 7.7, 24.74], [-2.96, 3.32, 25.78], [-4.27, 6.24, 48.27], [-0.83, 1.04, 47.94], [-1.86, 5.11, 48.42], [-4.77, 8.69, 48.96], [-2.52, 3.07, 46.96], [-2.4, 10.55, 47.03], [-1.87, 6.71, 46.66], [1.11, 3.57, 46.98], [0.5, 7.12, 46.1], [-5.34, 6.2, 45.53], [-2.17, 5.14, 44.83], [-4.73, 8.66, 44.94], [-1.7, 9.84, 44.63], [-1.24, 2.41, 44.07], [0.12, 5.42, 43.52], [-2.76, 6.77, 43.01], [-3.3, 12.02, 42.95], [-0.55, 8.55, 42.74], [-3.9, 9.64, 42.19], [-0.99, 4.22, 41.21], [-0.41, 0.54, 41.03], [-3.37, 3.78, 41.02], [-3.95, 7.47, 40.85], [-0.94, 6.4, 39.87], [2.41, 5.31, 39.32], [-0.35, 8.78, 39.1], [0.21, 3.52, 39.05], [-2.84, 8.66, 38.54], [-4.32, 5.42, 37.87], [1.68, 6.77, 37.36], [-1.82, 5.53, 37.31], [0.92, 2.07, 37.1], [-2.42, 3.15, 36.55], [-2.47, 10.71, 35.57], [-1.89, 7.03, 35.39], [1.07, 3.78, 35.38], [0.49, 7.47, 35.2], [-5.38, 6.4, 34.22], [-2.03, 5.31, 33.67], [-4.78, 8.78, 33.46], [-1.27, 10.01, 33.41], [-1.37, 2.17, 32.89], [0.12, 5.44, 32.17], [-3.06, 6.64, 31.74], [-3.29, 11.91, 31.5], [-0.65, 8.39, 31.62], [-3.8, 9.47, 30.86], [-0.88, 3.67, 30.1], [2.54, 6.92, 29.55], [-0.34, 9.86, 29.71], [-3.92, 7.32, 29.41], [-1.06, 6.11, 29.51], [-3.31, 12.02, 27.61], [-0.47, 8.11, 28.1], [0.42, 4.2, 27.95], [-2.81, 9.48, 28.16]], "largest_force_eV_per_A": 0.018}, "notes_on_the_results": {"warnings": ["In r²SCAN's narrower gaps the two crystals' bands overlap, so charge that passes between them may make the offsets too small.", "The joined cell has rearranged, moving an atom of Ag in Ag₃AsSe₃ by 1.2 Å, and another search could end elsewhere.", "Alone, the slab of Ag₃AsSe₃ has rearranged, moving an atom of Ag by 1.2 Å, much as in the joined cell. Its bare levels are that slab's, and the work is measured against it."]}, "run_times": ["structure search with the learned potential PET-MAD and D3 (164 atoms): 385 s on 16 vCPUs (AMD EPYC).", "r²SCAN+rVV10 potentials and edges of a bulk crystal in our DFT code, 2 runs (6 to 14 atoms): 4 to 8 s each on 16 vCPUs (AMD EPYC).", "HSE06 band edges of a bulk crystal in our DFT code, 2 runs (6 to 14 atoms): 6 to 40 s each on 16 vCPUs (AMD EPYC).", "r²SCAN+rVV10 relaxation of a slab in our DFT code, 3 runs (56 to 164 atoms): 137 to 1,288 s each on 16 vCPUs (Intel Xeon).", "r²SCAN+rVV10 single point of a slab in our DFT code, 3 runs (56 to 164 atoms): 103 to 784 s each on 16 vCPUs (Intel Xeon)."]}